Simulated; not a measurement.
{"material": "I-42m Cu₂HgSiTe₄(001) on P-43m Cu₃TaTe₄(100)", "family": "junctions of semiconductors and insulators", "design": {"substrate": "Cu3TaTe4", "film": "Cu2HgSiTe4", "fit": 1}, "method": "One abrupt interface between two stoichiometric slabs in vacuum, at 0 K, with the film strained to the substrate. Indices are on the axes of each space group's standard setting. Each crystal was relaxed beforehand in r²SCAN+rVV10 in VASP. The learned potential PET-MAD ranked its faces and endings, and with D3 chose the arrangement, and but for magnetic metals and some other magnets set the film's thinning and inner displacements and each slab's far face, which DFT holds as they are. r²SCAN+rVV10 in our DFT code (PAW, 480 eV, dipole correction) relaxed up to 6 Å on each side of the interface, and the same atoms of each slab alone, for up to three pairs of endings. The values are those of the pair with the highest work of separation less the cost of its two cuts, which is the potential's less what the bare slabs gain in DFT. Band edges are those of the unstrained bulk crystals in HSE06, plus any spin–orbit shift from r²SCAN in VASP, lined up by the atoms' potentials in each slab's middle, and followed to the interface along any field there.", "check_against_measurements": {"summary": "The valence offsets were compared with published measurements on 103 pairs, whatever face was measured, and the conduction offsets on 40, many of them derived from measured gaps. They were 0.91 and 0.93 eV off (root mean square). Half of the valence offsets were within 0.38 eV, but 19 missed by over 1 eV, and the worst by 3.9 eV. Sorted afterwards, those with a face that is said to be made neutral by a partly filled plane, or with a warning of a field, did no better than predicting no change, and those with a gap of over 6 eV were about 1.2 eV off. The work and the dipole are unchecked. About a fifth of the library was added after this comparison: most of its magnets, ordered alloys and semimetals, every crystal of over 24 atoms, and those with Pr, Nd or a noble gas.", "properties": {"valence offset": {"bar": "missed, with a mean error in a change of 0.92 eV, against a bar of 0.35 and 1.76 for predicting no change", "least_change_taken_as_resolved": "0.95 eV"}, "conduction offset": {"bar": "missed, with a mean error in a change of 0.70 eV, against a bar of 0.35 and 1.42 for predicting no change", "least_change_taken_as_resolved": "0.95 eV"}}}, "warnings": ["Spin–orbit coupling may close or invert Cu₂HgSiTe₄'s gap, which these edges don't allow for, so they may be out by a few tenths of an eV.", "Nothing tests how far the two crystals would react in time, or whether this interface could be grown. Other faces, endings or oxygen contents can give very different values."], "caution": "Some of these results are doubtful; see the notes after them.", "substrate": {"formula": "Cu3TaTe4", "space_group": "P-43m", "lattice_lengths_A": [5.907, 5.907, 5.907], "face": "(100)", "cells_in_the_ending": 2, "outer_planes_before_relaxing": "Cu, Te₄ at 1.4 Å, Cu₄Ta₂ at 3.0 Å", "on_the_relaxed_bare_face": "each element's outermost atom lies at a depth of 0.0 Å for Cu, 1.0 Å for Te and 2.6 Å for Ta", "hse06_gap_eV": 1.63, "r2scan_rvv10_gap_without_spin_orbit_coupling_eV": 1.26, "spin_orbit_coupling_included": true, "bare_ionisation_energy_eV": 4.78, "bare_electron_affinity_eV": 3.14}, "film": {"formula": "Cu2HgSiTe4", "space_group": "I-42m", "lattice_lengths_A": [6.121, 6.121, 11.793], "face": "(001)", "cells_in_the_ending": 1, "outer_planes_before_relaxing": "Cu, Te₂ at 1.4 Å, HgSi at 2.9 Å (the cut goes through a plane of Cu₂, and leaves it partly filled, with Cu)", "on_the_relaxed_bare_face": "each element's outermost atom lies at a depth of 0.0 Å for Cu, 0.1 Å for Te, 1.6 Å for Hg and 1.8 Å for Si", "note": "The lattice lengths are the unstrained crystal's, and the bare levels the strained film's.", "hse06_gap_eV": 0.69, "r2scan_rvv10_gap_without_spin_orbit_coupling_eV": 0.3, "spin_orbit_coupling_included": true, "bare_ionisation_energy_eV": 4.72, "bare_electron_affinity_eV": 4.02}, "fit": "2 cells of Cu₂HgSiTe₄(001) on 2 of Cu₃TaTe₄(100), with [010] along [001], in 69.8 Å² and 128 atoms; the film is strained by −3.5% and −3.5% in the plane and +4.7% along its normal", "values": {"valence_offset_eV": 0.49, "conduction_offset_eV": -0.45, "work_of_separation_J_per_m2": 0.79, "shortest_distance_across_A": 2.57, "interface_dipole_eV": 0.43, "alignment": "straddling (type I), with the lower conduction edge in Cu₂HgSiTe₄ and the higher valence edge in Cu₂HgSiTe₄"}, "standard_errors": {}, "definitions": {"valence_offset_eV": "The film's valence edge less the substrate's.", "conduction_offset_eV": "The film's conduction edge less the substrate's.", "work_of_separation_J_per_m2": "The energy to part the interface into two relaxed slabs, with the film still strained.", "shortest_distance_across_A": "The shortest distance between an atom of the substrate and one of the film.", "interface_dipole_eV": "How far joining raises the film's levels against the substrate's, from where a common vacuum level puts them."}, "search": ["the learned potential PET-MAD, with D3's dispersion, relaxed 32 placings, and has a work of separation of 0.86 J/m² for this one", "Cu₃TaTe₄(100) is made neutral by a partly filled outer plane, and ends, before relaxing and in 2 cells of its face, in Cu, Te₄ at 1.4 Å, Cu₄Ta₂ at 3.0 Å", "Cu₂HgSiTe₄ ends, before relaxing and in one cell of its face, in Cu, Te₂ at 1.4 Å, HgSi at 2.9 Å (the cut goes through a plane of Cu₂, and leaves it partly filled, with Cu)"], "other_endings": [], "bonding": "shortest distance across 2.57 Å (Te–Cu, the film's atom first); contacts within 1.17 times their covalent radii and 0.7 Å of both atoms' shortest: Te–Cu 2.9 per nm² at 2.57 Å, Cu–Te 5.7 per nm² at 2.63–2.69 Å", "structure": {"cell_A": [[0.0, 5.907, 0.0], [-11.815, 0.0, 0.0], [0.0, 0.0, 60.48]], "symbols": "Cu Te Te Te Te Cu Cu Ta Cu Cu Ta Te Te Te Te Cu Cu Te Te Te Te Cu Cu Ta Cu Cu Ta Te Te Te Te Cu Cu Te Te Te Te Cu Cu Ta Cu Cu Ta Te Te Te Te Cu Cu Te Te Te Te Cu Cu Ta Cu Cu Ta Te Te Te Te Cu Cu Te Te Hg Si Te Te Cu Cu Te Te Hg Si Te Te Cu Cu Te Te Hg Si Te Te Cu Cu Te Te Hg Si Te Te Cu Cu Te Te Hg Si Te Te Cu Cu Te Te Hg Si Te Te Cu Cu Te Te Hg Si Te Te Cu Cu Te Te Hg Si Te Te Cu", "substrate_atoms": 64, "positions_from_the_learned_potential_A": [[-2.96, 2.95, 6.98], [-1.37, 4.52, 8.05], [-4.54, 1.39, 8.05], [-7.37, 4.46, 8.0], [-10.35, 1.45, 8.0], [-11.8, 2.9, 9.57], [-2.96, 5.91, 9.57], [-2.96, 2.95, 9.61], [-5.93, 3.0, 9.57], [-8.87, 5.91, 9.55], [-8.86, 2.95, 9.54], [-4.49, 4.49, 11.11], [-1.43, 1.41, 11.11], [-10.4, 4.48, 11.1], [-7.33, 1.42, 11.09], [-2.95, 2.95, 12.52], [-8.86, 2.95, 12.52], [-1.42, 4.48, 13.94], [-4.48, 1.42, 13.94], [-7.33, 4.48, 13.94], [-10.39, 1.42, 13.94], [0.0, 2.95, 15.47], [-2.95, 0.0, 15.47], [-2.95, 2.95, 15.47], [-5.91, 2.95, 15.47], [-8.86, 0.0, 15.47], [-8.86, 2.95, 15.47], [-4.48, 4.48, 17.0], [-1.42, 1.42, 17.0], [-10.39, 4.48, 17.0], [-7.33, 1.42, 17.0], [-2.95, 2.95, 18.42], [-8.86, 2.95, 18.42], [-1.42, 4.48, 19.85], [-4.48, 1.42, 19.85], [-7.33, 4.48, 19.85], [-10.39, 1.42, 19.85], [0.0, 2.95, 21.38], [-2.95, 0.0, 21.38], [-2.95, 2.95, 21.38], [-5.91, 2.95, 21.38], [-8.86, 0.0, 21.38], [-8.86, 2.95, 21.38], [-4.48, 4.48, 22.91], [-1.42, 1.42, 22.91], [-10.39, 4.48, 22.91], [-7.33, 1.42, 22.91], [-2.95, 2.95, 24.33], [-8.86, 2.95, 24.33], [-1.41, 4.47, 25.74], [-4.51, 1.44, 25.74], [-7.32, 4.47, 25.75], [-10.41, 1.43, 25.74], [-0.01, 2.93, 27.3], [-2.96, 5.91, 27.22], [-2.96, 2.95, 27.27], [-5.9, 2.97, 27.3], [-8.87, 5.91, 27.23], [-8.87, 2.95, 27.27], [-4.43, 4.49, 28.81], [-1.49, 1.41, 28.8], [-10.39, 4.51, 28.79], [-7.35, 1.39, 28.79], [-8.87, 2.95, 30.13], [-2.96, 2.96, 53.5], [-7.38, 1.08, 53.45], [-4.48, 4.82, 53.44], [-5.91, 2.94, 51.9], [-2.97, 5.89, 51.73], [-7.5, 4.5, 50.12], [-4.34, 1.38, 50.12], [-5.92, 5.89, 48.69], [-8.88, 2.94, 48.7], [-4.57, 4.29, 47.26], [-7.27, 1.59, 47.27], [-2.97, 5.9, 45.63], [-5.92, 2.94, 45.6], [-4.56, 1.58, 43.96], [-7.29, 4.3, 43.96], [-2.97, 2.94, 42.52], [-5.92, 5.89, 42.53], [-7.52, 1.34, 41.09], [-4.32, 4.54, 41.1], [-5.92, 2.94, 39.45], [-2.97, 5.89, 39.43], [-7.51, 4.53, 37.78], [-4.33, 1.35, 37.78], [-5.92, 5.89, 36.35], [-8.88, 2.94, 36.36], [-4.55, 4.31, 34.9], [-7.25, 1.6, 34.95], [-2.97, 5.9, 33.19], [-5.88, 2.91, 33.26], [-4.41, 1.76, 31.58], [-7.33, 4.29, 31.7], [-5.83, 0.01, 30.5], [-8.87, 2.96, 53.5], [-1.47, 1.08, 53.45], [-10.39, 4.82, 53.44], [-0.01, 2.94, 51.9], [-8.87, 5.89, 51.73], [-1.59, 4.5, 50.12], [-10.25, 1.38, 50.12], [-0.01, 5.89, 48.69], [-2.97, 2.94, 48.7], [-10.48, 4.29, 47.26], [-1.36, 1.59, 47.27], [-8.87, 5.9, 45.63], [-0.01, 2.94, 45.6], [-10.47, 1.58, 43.96], [-1.38, 4.3, 43.96], [-8.87, 2.94, 42.52], [-0.02, 5.89, 42.53], [-1.61, 1.34, 41.09], [-10.23, 4.54, 41.1], [-0.01, 2.94, 39.45], [-8.88, 5.89, 39.43], [-1.61, 4.53, 37.78], [-10.24, 1.35, 37.78], [-0.01, 5.89, 36.35], [-2.97, 2.94, 36.36], [-10.5, 4.28, 34.94], [-1.38, 1.57, 34.91], [-8.88, 5.9, 33.38], [-0.06, 2.98, 33.26], [-10.41, 1.6, 31.69], [-1.51, 4.14, 31.59], [-0.1, 5.89, 30.5]], "relaxed_positions_A": [[-2.96, 2.95, 6.98], [-1.37, 4.52, 8.05], [-4.54, 1.39, 8.05], [-7.37, 4.46, 8.0], [-10.35, 1.45, 8.0], [-11.8, 2.9, 9.57], [-2.96, 5.91, 9.57], [-2.96, 2.95, 9.61], [-5.93, 3.0, 9.57], [-8.87, 5.91, 9.55], [-8.86, 2.95, 9.54], [-4.49, 4.49, 11.11], [-1.43, 1.41, 11.11], [-10.4, 4.48, 11.1], [-7.33, 1.42, 11.09], [-2.95, 2.95, 12.52], [-8.86, 2.95, 12.52], [-1.42, 4.48, 13.94], [-4.48, 1.42, 13.94], [-7.33, 4.48, 13.94], [-10.39, 1.42, 13.94], [0.0, 2.95, 15.47], [-2.95, 0.0, 15.47], [-2.95, 2.95, 15.47], [-5.91, 2.95, 15.47], [-8.86, 0.0, 15.47], [-8.86, 2.95, 15.47], [-4.48, 4.48, 17.0], [-1.42, 1.42, 17.0], [-10.39, 4.48, 17.0], [-7.33, 1.42, 17.0], [-2.95, 2.95, 18.42], [-8.86, 2.95, 18.42], [-1.42, 4.48, 19.85], [-4.48, 1.42, 19.85], [-7.33, 4.48, 19.85], [-10.39, 1.42, 19.85], [0.0, 2.95, 21.38], [-2.95, 0.0, 21.38], [-2.95, 2.95, 21.38], [-5.91, 2.95, 21.38], [-8.86, 0.0, 21.38], [-8.86, 2.95, 21.38], [-4.48, 4.48, 22.91], [-1.42, 1.42, 22.91], [-10.39, 4.48, 22.91], [-7.33, 1.42, 22.91], [-2.95, 2.95, 24.33], [-8.86, 2.95, 24.33], [-1.4, 4.47, 25.73], [-4.51, 1.43, 25.73], [-7.32, 4.48, 25.74], [-10.4, 1.43, 25.74], [-0.02, 2.93, 27.29], [-2.96, 5.91, 27.22], [-2.96, 2.95, 27.26], [-5.9, 2.97, 27.29], [-8.87, 5.91, 27.24], [-8.86, 2.95, 27.27], [-4.42, 4.48, 28.81], [-1.49, 1.42, 28.81], [-10.39, 4.51, 28.79], [-7.34, 1.39, 28.79], [-8.87, 2.95, 30.14], [-2.96, 2.96, 53.5], [-7.37, 1.09, 53.44], [-4.47, 4.82, 53.44], [-5.91, 2.95, 51.9], [-2.96, 5.9, 51.73], [-7.5, 4.51, 50.12], [-4.34, 1.38, 50.12], [-5.92, 5.9, 48.69], [-8.87, 2.95, 48.7], [-4.57, 4.3, 47.26], [-7.27, 1.6, 47.27], [-2.96, 5.9, 45.62], [-5.92, 2.95, 45.6], [-4.56, 1.58, 43.95], [-7.28, 4.31, 43.95], [-2.96, 2.94, 42.52], [-5.92, 5.9, 42.53], [-7.52, 1.34, 41.09], [-4.32, 4.55, 41.1], [-5.92, 2.95, 39.45], [-2.97, 5.9, 39.43], [-7.51, 4.54, 37.78], [-4.33, 1.35, 37.78], [-5.92, 5.9, 36.35], [-8.87, 2.95, 36.35], [-4.55, 4.32, 34.91], [-7.26, 1.6, 34.95], [-2.97, 5.9, 33.22], [-5.88, 2.91, 33.27], [-4.41, 1.75, 31.6], [-7.33, 4.3, 31.7], [-5.82, 0.0, 30.52], [-8.87, 2.96, 53.5], [-1.47, 1.09, 53.44], [-10.38, 4.82, 53.44], [-0.0, 2.95, 51.9], [-8.87, 5.9, 51.73], [-1.59, 4.51, 50.12], [-10.24, 1.38, 50.12], [-0.01, 5.9, 48.69], [-2.97, 2.95, 48.7], [-10.47, 4.3, 47.26], [-1.36, 1.6, 47.27], [-8.87, 5.9, 45.62], [-0.01, 2.95, 45.6], [-10.46, 1.58, 43.95], [-1.37, 4.31, 43.95], [-8.87, 2.94, 42.52], [-0.01, 5.9, 42.53], [-1.61, 1.34, 41.09], [-10.22, 4.55, 41.1], [-0.01, 2.95, 39.45], [-8.87, 5.9, 39.43], [-1.6, 4.54, 37.78], [-10.24, 1.35, 37.78], [-0.01, 5.9, 36.35], [-2.97, 2.95, 36.35], [-10.49, 4.29, 34.95], [-1.38, 1.57, 34.91], [-8.87, 5.9, 33.4], [-0.05, 2.98, 33.27], [-10.4, 1.59, 31.69], [-1.52, 4.14, 31.6], [-0.11, 5.89, 30.52]], "largest_force_eV_per_A": 0.021}, "notes_on_the_results": {"known_limit": "Our DFT code often warns that a k-mesh, which is shifted off Γ, lacks the crystal's symmetry. For 107 bulk crystals with that warning, the HSE06 gaps were within 0.1 eV of VASP's. Its effect on the slabs is untested. ", "warnings": ["Cu₃TaTe₄'s bare levels, and so the dipole, are those of its partly filled plane, and may be far from a real surface's. So may the line-up, where the crystals hardly bond.", "Cu₂HgSiTe₄'s bare levels, and so the dipole, are those of its partly filled plane, and may be far from a real surface's. So may the line-up, where the crystals hardly bond.", "Alone, the slab of Cu₂HgSiTe₄ has rearranged, moving an atom of Cu by 1.4 Å. Its bare levels are that slab's, and the work is measured against it."]}, "run_times": ["structure search with the learned potential PET-MAD and D3 (128 atoms): 172 s on 16 vCPUs (Intel Xeon).", "r²SCAN+rVV10 potentials and edges of a bulk crystal in our DFT code, 2 runs (8 atoms): 8 to 10 s each on 16 vCPUs (AMD EPYC).", "HSE06 band edges of a bulk crystal in our DFT code, 2 runs (8 atoms): 18 to 24 s each on 16 vCPUs (AMD EPYC).", "r²SCAN+rVV10 relaxation of a slab in our DFT code, 3 runs (64 to 128 atoms): 46 to 569 s each on 16 vCPUs (AMD EPYC, Intel Xeon).", "r²SCAN+rVV10 single point of a slab in our DFT code, 3 runs (64 to 128 atoms): 55 to 279 s each on 16 vCPUs (AMD EPYC, Intel Xeon)."]}